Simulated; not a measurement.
{"formula": "Ir2VIn", "space_group": "P4/mmm", "property": "Bader charges", "method": {"name": "r²SCAN, with Bader's analysis of the density", "program": "our DFT code", "known_error": "In our tests on over 100 crystals, our DFT code's and VASP's mean charges of an element differed by 0.01 e in the median, and by about 0.3 e at most, in perchlorates, where our DFT code's match a calculation with all the electrons."}, "notes": ["A Bader charge is not an oxidation state: in a salt it's usually smaller, and in an alloy it also counts how the atoms share the space.", "Our own script averages the atoms' charges, and gives any maximum of the density on a bond between two like atoms of a non-metal or metalloid to those atoms.", "Electrons between the atoms, as in an electride, count as an atom's unless the density has a maximum there.", "The values leave out spin–orbit coupling.", "The remaining notes are on the crystal's structure and ground state.", "r²SCAN can give a metal moments that are too large, or that the real one lacks, and can choose the wrong order."], "caution": "The crystal's structure or ground state is in some doubt; see the notes after the results.", "values": {"mean_charges_e": {"Ir": -1.02, "V": 1.32, "In": 0.72}, "mean_basin_volumes_Å3": {"Ir": 19.0, "V": 8.7, "In": 14.4}}, "structure": {"cell": {"a": 2.886, "c": 7.33}, "sites": [["Ir", "2g", 0, 0, 0.2225], ["V", "1c", 0.5, 0.5, 0], ["In", "1d", 0.5, 0.5, 0.5]], "relaxed_in": "r²SCAN", "starting_structure": "a guess, made by putting other elements into a known structure and scaling its cell"}, "ground_state": {"method": "r²SCAN", "program": "our DFT code", "energy_above_hull_meV_per_atom": 71, "magnetic_order": "antiferromagnetic", "kind_of_order_is_decided_in_this_method": false}, "notes_on_the_results": {"notes": ["The remaining notes are on the crystal's structure and ground state.", "The magnetic order is undecided, since the lowest states are too close to rank with confidence.", "In its magnetic order, a distortion strains the crystal by up to 0.3% and shifts atoms by up to 0.06 Å, which is averaged out in the structure that is given."]}, "run_times": {"this_property": ["Our DFT code, r²SCAN single point with Bader charges (16 atoms, 864 k-points, spin-polarised): 1.7 min on 16 vCPUs (Intel Xeon)."]}}